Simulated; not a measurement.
{"material": "amorphous Ge₃₈Te₄₄S₁₈", "family": "chalcogenide glasses", "design": {"Ge": 38, "As": 0, "Sb": 0, "Si": 0, "Ga": 0, "chalcogens": {"Te": 71, "S": 29}}, "nominal_atomic_percent": {"Ge": 38, "Te": 44.02, "S": 17.98}, "method": "One small cell of this glass, which a learned potential quenched from the melt. r²SCAN-D3 in the DFT code relaxed the atoms without spin, in a cell whose volume the potential had set, and HSE06 was run on the result. A gap lies between a cell's highest filled and lowest empty levels at Γ. The gap without tail states leaves about four orbitals per hundred atoms out of each band. The formation energy is from the elements' crystals, with no correction. The quench is many orders of magnitude faster than any real melt's, and the glass has no hydrogen or pores, so a deposited film may be denser or lighter. This composition may crystallise or unmix when it is really melted. In tests r²SCAN-D3 lowered the potential's resting cells by 20 to 75 meV/atom, so the potential's structures are approximate.", "check_against_measurements": "None of these values has been checked against measurements.", "atoms_in_the_cell": {"Ge": 31, "S": 15, "Te": 35}, "shows_crystalline_order": false, "formation_energy_ev_per_atom": -0.028, "r2scan_gap_ev": 0.445, "r2scan_gap_without_tail_states_ev": 0.991, "hse06_gap_ev": 0.707, "hse06_gap_without_tail_states_ev": 1.332, "relaxation": {"converged": true, "steps": 10, "energy_change_ev": -2.041, "largest_force_left_ev_per_angstrom": 0.05}, "structure_from_the_learned_potential": {"cubic_cell_side_angstrom": 13.627, "positions_angstrom": {"Ge": [[10.601, 7.02, 8.184], [12.83, 13.015, 13.184], [4.617, 7.911, 5.795], [8.499, 4.738, 2.61], [7.631, 4.458, 6.725], [6.743, 11.092, 6.658], [7.612, 1.76, 1.041], [2.006, 5.217, 3.602], [13.225, 12.646, 3.26], [12.899, 1.624, 6.299], [12.584, 9.354, 10.813], [2.206, 11.085, 12.376], [5.998, 2.256, 2.869], [8.636, 8.31, 4.733], [1.831, 8.027, 1.347], [4.524, 0.816, 11.858], [10.69, 3.653, 8.948], [12.224, 9.778, 7.249], [10.136, 0.178, 4.065], [6.78, 7.05, 0.4], [0.37, 10.428, 4.271], [7.938, 0.016, 11.973], [2.214, 4.012, 7.265], [12.059, 5.635, 11.24], [4.439, 4.616, 8.758], [4.32, 1.307, 6.826], [2.384, 2.593, 3.999], [10.502, 10.013, 4.002], [6.591, 12.437, 10.105], [5.7, 10.394, 12.654], [1.014, 0.073, 7.339]], "S": [[8.855, 6.153, 0.95], [12.443, 8.81, 3.889], [7.417, 12.772, 8.006], [9.013, 5.185, 8.6], [8.095, 13.225, 0.598], [0.218, 3.599, 5.865], [2.365, 1.798, 8.281], [0.705, 10.478, 6.498], [4.465, 13.23, 9.959], [9.449, 2.82, 1.88], [12.416, 1.089, 4.081], [3.928, 3.349, 5.648], [3.888, 1.911, 2.295], [6.346, 4.474, 3.224], [6.414, 10.241, 10.528]], "Te": [[10.649, 3.33, 11.564], [13.285, 10.216, 13.218], [10.482, 1.672, 7.3], [6.231, 2.691, 8.565], [1.098, 13.57, 1.379], [11.972, 11.414, 9.391], [10.884, 11.948, 2.096], [6.911, 11.895, 4.152], [1.017, 8.148, 9.687], [0.741, 5.819, 12.455], [4.27, 10.311, 6.906], [2.412, 13.518, 5.061], [0.019, 3.933, 0.737], [6.886, 0.961, 4.99], [2.656, 9.832, 3.186], [10.373, 0.362, 11.132], [3.6, 8.76, 12.852], [3.656, 6.116, 1.842], [9.679, 5.838, 4.735], [0.763, 0.171, 11.042], [4.56, 12.564, 0.102], [10.689, 11.778, 5.965], [8.342, 9.058, 7.272], [12.811, 5.214, 8.704], [4.378, 5.298, 11.326], [2.324, 2.19, 12.074], [2.176, 6.774, 5.759], [6.866, 6.453, 11.372], [2.264, 10.593, 9.704], [6.733, 2.442, 12.201], [10.416, 7.779, 10.939], [7.632, 9.616, 0.532], [5.96, 6.525, 7.645], [6.2, 8.358, 3.687], [13.22, 5.795, 2.693]]}}, "structure_relaxed_by_dft": {"cubic_cell_side_angstrom": 13.627, "positions_angstrom": {"Ge": [[10.547, 6.992, 8.161], [12.604, 13.021, 13.034], [4.748, 7.674, 5.696], [8.641, 4.737, 2.693], [7.634, 4.44, 6.809], [6.569, 10.903, 6.759], [7.61, 1.986, 0.862], [1.97, 5.146, 3.559], [13.409, 12.709, 3.145], [12.972, 1.512, 6.249], [12.662, 9.418, 10.687], [2.173, 11.131, 12.495], [6.146, 2.227, 2.862], [8.779, 8.282, 4.558], [1.922, 8.041, 1.346], [4.439, 0.796, 12.169], [10.751, 3.579, 8.828], [12.386, 9.852, 7.111], [10.106, 0.042, 4.077], [6.765, 6.903, 0.608], [0.466, 10.461, 4.132], [7.87, 0.33, 11.634], [2.01, 3.956, 7.355], [11.904, 5.538, 11.323], [4.395, 4.537, 8.889], [4.281, 1.204, 7.109], [2.64, 2.669, 4.105], [10.579, 10.095, 3.908], [6.397, 12.377, 10.324], [5.629, 10.422, 13.158], [1.095, 13.56, 7.346]], "S": [[8.993, 6.318, 1.203], [12.502, 8.897, 3.77], [7.239, 12.504, 8.221], [9.034, 5.099, 8.688], [8.377, 13.605, 0.19], [0.212, 3.522, 5.841], [2.223, 1.785, 8.335], [0.78, 10.641, 6.312], [4.323, 13.245, 10.236], [9.503, 2.824, 1.876], [12.343, 0.942, 4.038], [3.965, 3.308, 5.871], [4.024, 2.152, 2.275], [6.508, 4.439, 3.276], [6.414, 10.273, 11.02]], "Te": [[10.725, 2.822, 11.333], [13.294, 10.204, 13.099], [10.371, 1.962, 6.853], [6.331, 2.506, 8.697], [0.947, 0.1, 1.105], [12.16, 11.473, 9.247], [10.856, 11.944, 2.05], [6.739, 12.022, 4.35], [1.075, 8.215, 9.593], [0.662, 5.953, 12.377], [4.184, 9.963, 6.934], [2.231, 0.07, 4.763], [13.607, 4.01, 0.626], [6.857, 1.143, 5.146], [2.758, 10.011, 3.054], [10.078, 0.225, 10.4], [3.562, 8.75, 12.902], [3.647, 6.023, 1.818], [9.699, 5.77, 4.92], [0.487, 0.291, 10.964], [4.748, 12.69, 0.535], [10.495, 11.663, 6.01], [8.405, 8.978, 7.054], [12.745, 5.292, 8.71], [4.426, 5.37, 11.45], [2.194, 2.143, 12.106], [2.252, 6.743, 5.648], [6.984, 6.398, 11.581], [2.355, 10.638, 9.847], [6.601, 2.653, 11.883], [10.488, 7.903, 10.813], [7.702, 9.506, 0.792], [5.994, 6.468, 7.795], [6.337, 8.529, 3.561], [13.075, 5.432, 2.858]]}}, "run_times": ["a learned potential's quench at 0.5 K/ps in LAMMPS, 4 melts to a run, 4 runs (400 atoms): 4,621 to 7,489 s each on 4 vCPUs (AMD EPYC, Intel Xeon).", "a learned potential's quench of 6 small cells in LAMMPS (79 atoms): 205 s on 4 vCPUs (AMD EPYC).", "r²SCAN-D3 relaxation, 6 runs (79 to 82 atoms): 71 to 579 s each on 16 vCPUs (AMD EPYC, Intel Xeon).", "r²SCAN-D3 single point, 6 runs (79 to 82 atoms): 11 to 15 s each on 16 vCPUs (AMD EPYC, Intel Xeon).", "HSE06 single point, 6 runs (79 to 82 atoms): 32 to 46 s each on 16 vCPUs (AMD EPYC)."]}